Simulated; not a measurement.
{"formula": "Sc3MnRh4", "space_group": "R-3m", "property": "orbital make-up of the electronic states", "method": {"name": "r²SCAN, with Löwdin's projections of the states", "program": "our DFT code", "known_error": "In our tests on 61 crystals, our DFT code and VASP agreed within 0.05 eV on a centre and 1 point on a share nine times in ten, but another choice of orbitals often changes a share by 10 to 60% of itself, and typically moves a centre by 0.1 eV, or by 0.3 for an early metal's d and 0.7 for a metal's p."}, "notes": ["Our DFT code projects the states on free atoms' orbitals, made orthogonal by Löwdin's method, and our own script averages over energy, so counts and shares are approximate.", "A shell's centre is the mean energy of the middle 80% of its filled states, over all its element's atoms, and its marks are the means around their 10% and 90% points. Its count includes its share of the bonds, so a formally empty shell has one too.", "Energies are from the Fermi level, and states are counted down to −12 eV, or −17 for Sc 3d. A shell may have gaps between its marks, so its centre is a mean and needn't be a level. Weight in a distant band can pull a mark far out, and the centre too.", "Densities of states are of both spins, and are converged to about 5%, except beside narrow peaks and in dips. Those at the Fermi level are averaged over about 0.1 eV, so beside a steep edge they take in its tail.", "The rest of the states lies in shells that aren't named, such as most elements' outer s, or in no orbital, as between the atoms. Most metals' empty p shells aren't projected on, so their neighbours' counts and shares take in part of that weight.", "The d shell of Sc is wide enough to take in part of the neighbours' states, so its weight in the filled states and at the Fermi level can be too high.", "The remaining notes are on the crystal's structure and ground state.", "r²SCAN can give a metal moments that are too large, or that the real one lacks, and can choose the wrong order."], "structure": {"cell": {"a": 4.477, "c": 21.95}, "sites": [["Sc", "3a", 0, 0, 0], ["Sc", "6c", 0, 0, 0.246], ["Mn", "3b", 0, 0, 0.5], ["Rh", "6c", 0, 0, 0.1246], ["Rh", "6c", 0, 0, 0.3755]], "relaxed_in": "r²SCAN", "starting_structure": "a guess, made by putting other elements into another crystal's structure, and relaxing or resizing it with learned potentials"}, "values": {"filled_shells": {"Sc 3d": {"electrons_per_atom": 1.8, "centre_eV": -2.63, "lower_mark_eV": -4.2, "upper_mark_eV": -0.7}, "Mn 3d": {"electrons_per_atom": 5.4, "centre_eV": -3.0, "lower_mark_eV": -4.4, "upper_mark_eV": -1.2}, "Rh 4d": {"electrons_per_atom": 8.5, "centre_eV": -2.68, "lower_mark_eV": -4.1, "upper_mark_eV": -1.3}}, "states_at_the_fermi_level_per_eV_per_atom": 0.24, "mean_states_per_eV_per_atom_in_ranges_from_the_fermi_level": {"−1.5 to 0 eV": 0.65, "−0.3 to 0 eV": 0.28, "0 to 0.3 eV": 0.22, "0 to 1.5 eV": 0.54}, "shares_at_the_fermi_level_percent": {"Sc 3d": 30, "Rh 4d": 25, "Mn 3d": 6, "the rest": 39}, "states_at_the_fermi_level_per_eV_per_atom_of_its_element": {"Sc 3d": 0.19, "Mn 3d": 0.11, "Rh 4d": 0.12}}, "ground_state": {"method": "r²SCAN", "program": "our DFT code", "energy_above_hull_meV_per_atom": 3, "magnetic_order": "ferromagnetic"}, "notes_on_the_results": {"notes": ["Within 1.5 eV of the Fermi level the density of states, per eV and atom and averaged over about 0.1 eV, is highest (1.52) at −1.45 eV. Within 1.5 eV of the Fermi level it is lowest (0.22) at +0.15 eV."]}, "run_times": {"this_property": ["Our DFT code, r²SCAN single point with density of states (8 atoms, 9×9×9 k-mesh, 17×17×17 k-mesh for the density of states, spin-polarised): 51 s on 16 vCPUs (AMD EPYC)."]}}